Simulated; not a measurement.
{"material": "Pnma ScAlO₃(110) on P-3m1 SrMg₂Sb₂(10-11)", "family": "junctions of semiconductors and insulators", "design": {"substrate": "SrMg2Sb2", "film": "ScAlO3", "fit": 1}, "method": "One abrupt interface between two stoichiometric slabs in vacuum, at 0 K, with the film strained to the substrate. Indices are on the axes of each space group's standard setting. Each crystal was relaxed beforehand in r²SCAN+rVV10 in VASP. The learned potential PET-MAD ranked its faces and endings, and with D3 chose the arrangement, and but for magnetic metals and some other magnets set the film's thinning and inner displacements and each slab's far face, which DFT holds as they are. r²SCAN+rVV10 in our DFT code (PAW, 480 eV, dipole correction) relaxed up to 6 Å on each side of the interface, and the same atoms of each slab alone, for up to three pairs of endings. The values are those of the pair with the highest work of separation less the cost of its two cuts, which is the potential's less what the bare slabs gain in DFT. Band edges are those of the unstrained bulk crystals in HSE06, plus any spin–orbit shift from r²SCAN in VASP, lined up by the atoms' potentials in each slab's middle, and followed to the interface along any field there.", "check_against_measurements": {"summary": "The valence offsets were compared with published measurements on 103 pairs, whatever face was measured, and the conduction offsets on 40, many of them derived from measured gaps. They were 0.91 and 0.93 eV off (root mean square). Half of the valence offsets were within 0.38 eV, but 19 missed by over 1 eV, and the worst by 3.9 eV. Sorted afterwards, those with a face that is said to be made neutral by a partly filled plane, or with a warning of a field, did no better than predicting no change, and those with a gap of over 6 eV were about 1.2 eV off. The work and the dipole are unchecked. About a fifth of the library was added after this comparison: most of its magnets, ordered alloys and semimetals, every crystal of over 24 atoms, and those with Pr, Nd or a noble gas.", "properties": {"valence offset": {"bar": "missed, with a mean error in a change of 0.92 eV, against a bar of 0.35 and 1.76 for predicting no change", "least_change_taken_as_resolved": "0.95 eV"}, "conduction offset": {"bar": "missed, with a mean error in a change of 0.70 eV, against a bar of 0.35 and 1.42 for predicting no change", "least_change_taken_as_resolved": "0.95 eV"}}}, "warnings": ["Nothing tests how far the two crystals would react in time, or whether this interface could be grown. Other faces, endings or oxygen contents can give very different values."], "caution": "Some of these results are doubtful; see the notes after them.", "substrate": {"formula": "SrMg2Sb2", "space_group": "P-3m1", "lattice_lengths_A": [4.714, 4.714, 7.824], "face": "(10-11)", "cells_in_the_ending": 1, "outer_planes_before_relaxing": "Mg, SrSb at 0.9 Å, Sb at 1.3 Å, Mg at 2.1 Å", "on_the_relaxed_bare_face": "each element's outermost atom lies at a depth of 0.0 Å for Mg, 0.3 Å for Sb and 0.7 Å for Sr", "hse06_gap_eV": 1.29, "r2scan_rvv10_gap_without_spin_orbit_coupling_eV": 1.3, "spin_orbit_coupling_included": true, "bare_ionisation_energy_eV": 3.89, "bare_electron_affinity_eV": 2.6}, "film": {"formula": "ScAlO3", "space_group": "Pnma", "lattice_lengths_A": [5.224, 7.183, 4.926], "face": "(110)", "cells_in_the_ending": 1, "outer_planes_before_relaxing": "Sc, O₂ at 0.4 Å, O at 0.8 Å, Al₂ at 1.4 Å (the cut goes through a plane of ScO₄, and leaves it partly filled, with O₂)", "on_the_relaxed_bare_face": "each element's outermost atom lies at a depth of 0.0 Å for O, 0.0 Å for Sc and 1.3 Å for Al", "note": "The lattice lengths are the unstrained crystal's, and the bare levels the strained film's.", "hse06_gap_eV": 6.54, "r2scan_rvv10_gap_without_spin_orbit_coupling_eV": 5.15, "spin_orbit_coupling_included": false, "bare_ionisation_energy_eV": 6.94, "bare_electron_affinity_eV": 0.4}, "fit": "2 cells of ScAlO₃(110) on 2 of SrMg₂Sb₂(10-11), with [001] along [1-210], in 83.2 Å² and 250 atoms; the film is strained by −0.6% and −4.3% in the plane and +1.6% along its normal", "values": {"valence_offset_eV": -4.05, "conduction_offset_eV": 1.19, "work_of_separation_J_per_m2": 1.15, "shortest_distance_across_A": 1.99, "interface_dipole_eV": -1.0, "alignment": "straddling (type I), with the lower conduction edge in SrMg₂Sb₂ and the higher valence edge in SrMg₂Sb₂"}, "standard_errors": {}, "definitions": {"valence_offset_eV": "The film's valence edge less the substrate's.", "conduction_offset_eV": "The film's conduction edge less the substrate's.", "work_of_separation_J_per_m2": "The energy to part the interface into two relaxed slabs, with the film still strained.", "shortest_distance_across_A": "The shortest distance between an atom of the substrate and one of the film.", "interface_dipole_eV": "How far joining raises the film's levels against the substrate's, from where a common vacuum level puts them."}, "search": ["the learned potential PET-MAD, with D3's dispersion, relaxed 32 placings of 2 pairs of endings, and has a work of separation of 1.29 J/m² for this one", "SrMg₂Sb₂ ends, before relaxing and in one cell of its face, in Mg, SrSb at 0.9 Å, Sb at 1.3 Å, Mg at 2.1 Å", "ScAlO₃ ends, before relaxing and in one cell of its face, in Sc, O₂ at 0.4 Å, O at 0.8 Å, Al₂ at 1.4 Å (the cut goes through a plane of ScO₄, and leaves it partly filled, with O₂)"], "other_endings": ["in the same DFT with ScAlO₃ ending in O₂, ScO at 0.6 Å, Al₂ at 1.2 Å, ScO at 1.9 Å (the cut goes through a plane of ScO₃, and leaves it partly filled, with O₂), which ranks 0.14 J/m² behind: valence offset −4.63 eV, conduction offset +0.61 eV, dipole −0.15 eV and work of separation 1.02 J/m², with a bare ionisation energy of 8.37 eV for ScAlO₃ and O–Mg nearest across (its joined cell's furthest atom, of O, moved 1.26 Å; less sure, for a rearranged joined cell)"], "bonding": "shortest distance across 1.99 Å (O–Mg, the film's atom first); contacts within 1.17 times their covalent radii and 0.7 Å of both atoms' shortest: O–Mg 2.4 per nm² at 1.99–2.06 Å, O–Sr 2.4 per nm² at 2.48–2.54 Å, Sc–Sb 2.4 per nm² at 2.84–2.94 Å", "structure": {"cell_A": [[4.714, 0.0, 0.0], [0.0, 17.65, 0.0], [0.0, 0.0, 57.6]], "symbols": "Mg Sb Sr Sb Mg Mg Sb Sr Sb Mg Mg Sb Sr Sb Mg Mg Sb Sr Sb Mg Mg Sb Sr Sb Mg Mg Sb Sr Sb Mg Mg Sb Sr Sb Mg Mg Sb Sr Sb Mg Mg Sb Sr Sb Mg Mg Sb Sr Sb Mg Mg Sb Sr Sb Mg Mg Sb Sr Sb Mg Mg Sb Sr Sb Mg Mg Sb Sr Sb Mg Sc O O O Al Al O Sc O O O O Sc O Al Al O Sc O O O O Sc O Al Al O Sc O O O O Sc O Al Al O Sc O O O O Sc O Al Al O Sc O O O O Sc O Al Al O Sc O O O O Sc O Al Al O Sc O O O O Sc O Al Al O Sc O O O O Sc O Al Al O O O Sc Sc O O O Al Al O Sc O O O O Sc O Al Al O Sc O O O O Sc O Al Al O Sc O O O O Sc O Al Al O Sc O O O O Sc O Al Al O Sc O O O O Sc O Al Al O Sc O O O O Sc O Al Al O Sc O O O O Sc O Al Al O Sc O O O O Sc O Al Al O O O Sc", "substrate_atoms": 70, "positions_from_the_learned_potential_A": [[4.71, 2.51, 6.69], [2.36, 3.94, 7.05], [4.71, 6.35, 7.41], [2.36, 8.71, 7.57], [2.36, 1.26, 8.45], [2.36, 4.35, 9.9], [4.71, 5.8, 10.69], [2.36, 8.23, 10.96], [2.36, 1.8, 11.25], [0.0, 3.22, 12.04], [4.71, 6.26, 13.53], [2.36, 7.68, 14.32], [2.36, 1.27, 14.59], [4.71, 3.69, 14.87], [2.36, 5.11, 15.66], [2.36, 8.15, 17.14], [2.36, 0.75, 17.94], [4.71, 3.16, 18.21], [2.36, 5.58, 18.49], [0.0, 7.0, 19.28], [2.36, 1.21, 20.76], [0.0, 2.63, 21.56], [2.36, 5.05, 21.83], [4.71, 7.46, 22.11], [0.0, 0.06, 22.9], [4.71, 3.1, 24.38], [2.36, 4.52, 25.17], [0.02, 6.92, 25.45], [0.03, 0.52, 25.75], [2.4, 1.96, 26.61], [2.59, 4.92, 28.0], [0.25, 6.36, 28.66], [0.05, 17.65, 29.28], [2.62, 2.45, 29.41], [0.31, 3.79, 30.13], [2.36, 11.34, 6.69], [4.71, 12.77, 7.05], [2.36, 15.18, 7.41], [4.71, 17.54, 7.57], [0.0, 10.08, 8.45], [0.0, 13.17, 9.9], [2.36, 14.63, 10.69], [4.71, 17.05, 10.96], [4.71, 10.62, 11.25], [2.36, 12.05, 12.04], [2.36, 15.08, 13.53], [0.0, 16.51, 14.32], [4.71, 10.1, 14.59], [2.36, 12.51, 14.87], [0.0, 13.94, 15.66], [4.71, 16.97, 17.14], [0.0, 9.57, 17.94], [2.36, 11.99, 18.21], [4.71, 14.4, 18.49], [2.36, 15.82, 19.28], [4.71, 10.03, 20.76], [2.36, 11.46, 21.56], [4.71, 13.87, 21.83], [2.36, 16.29, 22.11], [2.36, 8.89, 22.9], [2.36, 11.92, 24.38], [0.0, 13.35, 25.17], [2.34, 15.76, 25.5], [2.31, 9.36, 25.68], [4.63, 10.79, 26.57], [4.52, 13.7, 28.01], [2.18, 15.1, 28.75], [2.22, 8.93, 29.01], [4.33, 11.23, 29.4], [1.78, 12.6, 30.3], [1.73, 7.04, 50.87], [1.35, 5.09, 50.91], [3.73, 6.94, 50.7], [2.34, 9.04, 50.38], [3.89, 8.47, 49.65], [1.6, 12.87, 49.57], [0.76, 7.47, 49.12], [4.14, 5.81, 48.94], [4.53, 10.0, 48.96], [2.39, 11.57, 48.73], [0.07, 12.72, 48.69], [2.23, 5.37, 48.46], [1.7, 9.64, 48.51], [3.13, 7.81, 48.13], [1.63, 6.95, 47.52], [3.94, 11.33, 47.75], [0.16, 5.99, 47.01], [1.47, 13.0, 46.81], [1.04, 8.53, 46.73], [3.08, 10.07, 46.61], [0.69, 11.14, 46.54], [3.39, 12.68, 46.38], [3.85, 8.2, 46.19], [2.49, 6.38, 46.01], [3.96, 5.43, 45.47], [1.61, 9.86, 45.51], [0.73, 13.32, 44.91], [4.09, 11.53, 44.73], [4.53, 7.01, 44.59], [2.49, 8.55, 44.43], [0.13, 9.63, 44.39], [2.17, 11.16, 44.23], [1.74, 6.65, 44.08], [3.09, 13.69, 43.91], [1.61, 12.74, 43.33], [3.97, 8.33, 43.33], [0.13, 11.79, 42.76], [1.48, 10.01, 42.59], [1.05, 5.49, 42.44], [3.09, 7.03, 42.28], [0.73, 8.1, 42.24], [3.4, 9.64, 42.08], [3.84, 5.12, 41.94], [2.48, 12.16, 41.76], [3.96, 11.21, 41.19], [1.61, 6.8, 41.19], [0.73, 10.27, 40.61], [4.09, 8.48, 40.44], [4.53, 12.79, 40.29], [2.49, 5.5, 40.14], [0.13, 6.58, 40.09], [2.17, 8.11, 39.93], [1.74, 12.42, 39.79], [3.09, 10.63, 39.62], [1.61, 9.69, 39.04], [3.97, 5.27, 39.04], [0.13, 8.74, 38.47], [1.48, 6.96, 38.29], [1.05, 11.26, 38.15], [3.09, 12.8, 37.99], [0.73, 13.87, 37.95], [3.4, 6.59, 37.79], [3.84, 10.89, 37.64], [2.48, 9.11, 37.47], [3.96, 8.16, 36.93], [1.62, 12.57, 36.88], [0.7, 7.22, 36.36], [4.06, 5.38, 36.22], [4.52, 9.74, 35.97], [2.53, 11.3, 35.79], [0.15, 12.36, 35.74], [2.19, 13.89, 35.65], [1.73, 9.42, 35.57], [3.02, 7.6, 35.39], [1.56, 6.64, 34.86], [3.99, 11.1, 34.6], [0.03, 5.78, 34.28], [1.55, 12.79, 33.93], [1.01, 8.23, 33.88], [3.14, 9.72, 33.64], [0.83, 10.88, 33.62], [3.43, 12.45, 33.38], [3.79, 7.81, 33.53], [2.35, 6.06, 33.24], [3.9, 5.17, 32.79], [1.6, 9.57, 32.77], [0.94, 13.39, 31.96], [4.14, 6.77, 31.83], [1.8, 8.59, 31.36], [1.32, 6.6, 31.43], [1.73, 15.86, 50.87], [1.35, 13.92, 50.91], [3.73, 15.77, 50.7], [2.34, 0.21, 50.38], [3.89, 17.3, 49.65], [1.6, 4.05, 49.57], [0.76, 16.3, 49.12], [4.14, 14.63, 48.94], [4.53, 1.17, 48.96], [2.39, 2.74, 48.73], [0.07, 3.89, 48.69], [2.23, 14.2, 48.46], [1.7, 0.81, 48.51], [3.13, 16.64, 48.13], [1.63, 15.78, 47.52], [3.94, 2.5, 47.75], [0.16, 14.82, 47.01], [1.47, 4.18, 46.81], [1.04, 17.36, 46.73], [3.08, 1.25, 46.61], [0.69, 2.31, 46.54], [3.39, 3.86, 46.38], [3.85, 17.02, 46.19], [2.49, 15.21, 46.01], [3.96, 14.26, 45.47], [1.61, 1.03, 45.51], [0.73, 4.49, 44.91], [4.09, 2.71, 44.73], [4.53, 15.84, 44.59], [2.49, 17.38, 44.43], [0.13, 0.8, 44.39], [2.17, 2.34, 44.23], [1.74, 15.47, 44.08], [3.09, 4.86, 43.91], [1.61, 3.91, 43.33], [3.97, 17.15, 43.33], [0.13, 2.97, 42.76], [1.48, 1.18, 42.59], [1.05, 14.31, 42.44], [3.09, 15.85, 42.28], [0.73, 16.93, 42.24], [3.4, 0.81, 42.08], [3.84, 13.94, 41.94], [2.48, 3.33, 41.76], [3.96, 2.39, 41.19], [1.61, 15.63, 41.19], [0.73, 1.44, 40.61], [4.09, 17.31, 40.44], [4.53, 3.96, 40.29], [2.49, 14.32, 40.14], [0.13, 15.4, 40.09], [2.17, 16.94, 39.93], [1.74, 3.59, 39.79], [3.09, 1.81, 39.62], [1.61, 0.86, 39.04], [3.97, 14.1, 39.04], [0.13, 17.57, 38.47], [1.48, 15.78, 38.29], [1.05, 2.44, 38.15], [3.09, 3.97, 37.99], [0.73, 5.05, 37.95], [3.4, 15.41, 37.79], [3.84, 2.06, 37.64], [2.48, 0.28, 37.47], [3.97, 16.99, 36.93], [1.6, 3.73, 36.88], [0.73, 16.05, 36.35], [4.11, 14.23, 36.2], [4.52, 0.9, 35.97], [2.51, 2.45, 35.83], [0.13, 3.52, 35.76], [2.14, 5.06, 35.65], [1.73, 0.59, 35.58], [3.08, 16.43, 35.39], [1.64, 15.47, 34.86], [3.96, 2.27, 34.62], [0.15, 14.6, 34.24], [1.44, 3.98, 33.91], [1.09, 17.05, 33.88], [3.17, 0.87, 33.58], [0.81, 2.06, 33.64], [3.33, 3.6, 33.45], [3.89, 16.62, 33.54], [2.52, 14.97, 33.27], [4.07, 13.99, 32.7], [1.61, 0.8, 32.76], [0.64, 4.52, 31.94], [4.25, 15.58, 31.73], [1.48, 17.54, 31.31], [1.54, 15.52, 31.52]], "relaxed_positions_A": [[4.71, 2.51, 6.69], [2.36, 3.94, 7.05], [4.71, 6.35, 7.41], [2.36, 8.71, 7.57], [2.36, 1.26, 8.45], [2.36, 4.35, 9.9], [4.71, 5.8, 10.69], [2.36, 8.23, 10.96], [2.36, 1.8, 11.25], [0.0, 3.22, 12.04], [4.71, 6.26, 13.53], [2.36, 7.68, 14.32], [2.36, 1.27, 14.59], [4.71, 3.69, 14.87], [2.36, 5.11, 15.66], [2.36, 8.15, 17.14], [2.36, 0.75, 17.94], [4.71, 3.16, 18.21], [2.36, 5.58, 18.49], [0.0, 7.0, 19.28], [2.36, 1.21, 20.76], [0.0, 2.63, 21.56], [2.36, 5.05, 21.83], [4.71, 7.46, 22.11], [0.0, 0.06, 22.9], [4.71, 3.1, 24.38], [2.36, 4.52, 25.17], [0.01, 6.93, 25.42], [0.03, 0.53, 25.78], [2.4, 1.96, 26.58], [2.55, 4.94, 27.97], [0.2, 6.37, 28.7], [0.09, 17.68, 29.24], [2.6, 2.45, 29.44], [0.28, 3.78, 30.17], [2.36, 11.34, 6.69], [4.71, 12.77, 7.05], [2.36, 15.18, 7.41], [4.71, 17.54, 7.57], [0.0, 10.08, 8.45], [0.0, 13.17, 9.9], [2.36, 14.63, 10.69], [4.71, 17.05, 10.96], [4.71, 10.62, 11.25], [2.36, 12.05, 12.04], [2.36, 15.08, 13.53], [0.0, 16.51, 14.32], [4.71, 10.1, 14.59], [2.36, 12.51, 14.87], [0.0, 13.94, 15.66], [4.71, 16.97, 17.14], [0.0, 9.57, 17.94], [2.36, 11.99, 18.21], [4.71, 14.4, 18.49], [2.36, 15.82, 19.28], [4.71, 10.03, 20.76], [2.36, 11.46, 21.56], [4.71, 13.87, 21.83], [2.36, 16.29, 22.11], [2.36, 8.89, 22.9], [2.36, 11.92, 24.38], [0.0, 13.35, 25.17], [2.35, 15.77, 25.45], [2.3, 9.36, 25.71], [4.63, 10.78, 26.55], [4.53, 13.71, 27.98], [2.2, 15.1, 28.75], [2.21, 8.95, 29.01], [4.33, 11.24, 29.45], [1.81, 12.61, 30.3], [1.73, 7.09, 50.89], [1.35, 5.14, 50.93], [3.72, 6.99, 50.73], [2.34, 9.09, 50.4], [3.89, 8.52, 49.67], [1.6, 12.92, 49.59], [0.75, 7.52, 49.14], [4.13, 5.86, 48.96], [4.52, 10.05, 48.98], [2.39, 11.62, 48.76], [0.07, 12.77, 48.72], [2.22, 5.42, 48.49], [1.7, 9.69, 48.53], [3.12, 7.86, 48.15], [1.62, 7.0, 47.54], [3.94, 11.38, 47.77], [0.15, 6.04, 47.04], [1.47, 13.05, 46.83], [1.04, 8.58, 46.76], [3.07, 10.12, 46.64], [0.68, 11.19, 46.57], [3.39, 12.73, 46.4], [3.84, 8.25, 46.21], [2.49, 6.43, 46.03], [3.96, 5.48, 45.49], [1.6, 9.91, 45.54], [0.72, 13.37, 44.93], [4.09, 11.58, 44.76], [4.52, 7.06, 44.61], [2.48, 8.6, 44.45], [0.12, 9.68, 44.41], [2.16, 11.21, 44.25], [1.73, 6.69, 44.11], [3.08, 13.73, 43.93], [1.6, 12.79, 43.36], [3.96, 8.37, 43.36], [0.12, 11.84, 42.78], [1.48, 10.06, 42.61], [1.04, 5.54, 42.46], [3.09, 7.07, 42.31], [0.73, 8.15, 42.27], [3.4, 9.69, 42.11], [3.83, 5.17, 41.96], [2.48, 12.21, 41.79], [3.96, 11.26, 41.21], [1.6, 6.85, 41.21], [0.72, 10.31, 40.64], [4.09, 8.53, 40.46], [4.52, 12.83, 40.32], [2.48, 5.55, 40.16], [0.12, 6.62, 40.12], [2.16, 8.16, 39.96], [1.73, 12.47, 39.81], [3.08, 10.68, 39.64], [1.6, 9.74, 39.07], [3.96, 5.32, 39.07], [0.12, 8.79, 38.49], [1.48, 7.01, 38.32], [1.04, 11.31, 38.17], [3.09, 12.85, 38.01], [0.73, 13.92, 37.97], [3.4, 6.63, 37.81], [3.83, 10.94, 37.67], [2.48, 9.15, 37.5], [3.96, 8.22, 36.93], [1.61, 12.61, 36.89], [0.7, 7.27, 36.39], [4.06, 5.44, 36.23], [4.52, 9.79, 36.01], [2.53, 11.35, 35.84], [0.14, 12.4, 35.78], [2.19, 13.94, 35.68], [1.74, 9.47, 35.56], [3.02, 7.65, 35.39], [1.55, 6.69, 34.86], [3.99, 11.15, 34.62], [0.03, 5.82, 34.3], [1.55, 12.84, 33.93], [0.98, 8.29, 33.91], [3.12, 9.77, 33.69], [0.83, 10.91, 33.66], [3.43, 12.49, 33.41], [3.76, 7.85, 33.49], [2.35, 6.1, 33.26], [3.9, 5.2, 32.81], [1.59, 9.61, 32.78], [0.95, 13.42, 31.98], [4.17, 6.78, 31.85], [1.87, 8.57, 31.43], [1.33, 6.6, 31.4], [1.73, 15.91, 50.89], [1.35, 13.97, 50.93], [3.72, 15.81, 50.73], [2.34, 0.26, 50.4], [3.89, 17.35, 49.67], [1.6, 4.1, 49.59], [0.75, 16.34, 49.14], [4.13, 14.68, 48.96], [4.52, 1.22, 48.98], [2.39, 2.79, 48.76], [0.07, 3.94, 48.72], [2.22, 14.25, 48.49], [1.7, 0.86, 48.53], [3.12, 16.69, 48.15], [1.62, 15.82, 47.54], [3.94, 2.55, 47.77], [0.15, 14.87, 47.04], [1.47, 4.23, 46.83], [1.04, 17.41, 46.76], [3.07, 1.3, 46.64], [0.68, 2.36, 46.57], [3.39, 3.91, 46.4], [3.84, 17.07, 46.21], [2.49, 15.26, 46.03], [3.96, 14.3, 45.49], [1.6, 1.08, 45.54], [0.72, 4.54, 44.93], [4.09, 2.76, 44.76], [4.52, 15.89, 44.61], [2.48, 17.43, 44.45], [0.12, 0.85, 44.41], [2.16, 2.39, 44.25], [1.73, 15.52, 44.11], [3.08, 4.91, 43.93], [1.6, 3.96, 43.36], [3.96, 17.2, 43.36], [0.12, 3.02, 42.78], [1.48, 1.23, 42.61], [1.04, 14.36, 42.46], [3.09, 15.9, 42.31], [0.73, 16.98, 42.27], [3.4, 0.86, 42.11], [3.83, 13.99, 41.96], [2.48, 3.38, 41.79], [3.96, 2.44, 41.21], [1.6, 15.68, 41.21], [0.72, 1.49, 40.64], [4.09, 17.36, 40.46], [4.52, 4.01, 40.32], [2.48, 14.37, 40.16], [0.12, 15.45, 40.12], [2.16, 16.99, 39.96], [1.73, 3.64, 39.81], [3.08, 1.86, 39.64], [1.6, 0.91, 39.07], [3.96, 14.15, 39.07], [0.12, 17.62, 38.49], [1.48, 15.83, 38.32], [1.04, 2.49, 38.17], [3.09, 4.02, 38.01], [0.73, 5.1, 37.97], [3.4, 15.46, 37.81], [3.83, 2.11, 37.67], [2.48, 0.33, 37.5], [3.97, 17.04, 36.94], [1.6, 3.78, 36.89], [0.74, 16.09, 36.38], [4.11, 14.28, 36.2], [4.52, 0.95, 36.01], [2.52, 2.49, 35.87], [0.12, 3.56, 35.79], [2.14, 5.11, 35.67], [1.74, 0.63, 35.58], [3.09, 16.46, 35.41], [1.64, 15.52, 34.86], [3.96, 2.31, 34.64], [0.15, 14.64, 34.25], [1.45, 4.02, 33.91], [1.07, 17.1, 33.93], [3.16, 0.91, 33.64], [0.81, 2.08, 33.69], [3.33, 3.64, 33.49], [3.89, 16.65, 33.51], [2.52, 15.0, 33.29], [4.07, 14.02, 32.7], [1.61, 0.84, 32.78], [0.65, 4.53, 31.97], [4.24, 15.59, 31.73], [1.46, 17.53, 31.37], [1.56, 15.52, 31.49]], "largest_force_eV_per_A": 0.046}, "notes_on_the_results": {"warnings": ["In the slab of ScAlO₃, the elements' potentials have shifted from the bulk's by amounts that differ by 0.39 eV, and their mean places its edges.", "ScAlO₃'s bare levels, and so the dipole, are those of its partly filled plane, and may be far from a real surface's. So may the line-up, where the crystals hardly bond."]}, "run_times": ["structure search with the learned potential PET-MAD and D3 (250 atoms): 625 s on 16 vCPUs (Intel Xeon).", "r²SCAN+rVV10 potentials and edges of a bulk crystal in our DFT code, 2 runs (5 to 20 atoms): 5 to 6 s each on 16 vCPUs (AMD EPYC).", "HSE06 band edges of a bulk crystal in our DFT code, 2 runs (5 to 20 atoms): 11 to 12 s each on 16 vCPUs (AMD EPYC).", "r²SCAN+rVV10 relaxation of a slab in our DFT code, 5 runs (70 to 250 atoms): 130 to 3,534 s each on 16 vCPUs (Intel Xeon).", "r²SCAN+rVV10 single point of a slab in our DFT code, 5 runs (70 to 250 atoms): 160 to 589 s each on 16 vCPUs (Intel Xeon)."]}